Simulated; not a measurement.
{"material": "Pmc2₁ ScAlN₂(110) [wurtzite (10-10)] on R-3m NaLuS₂(0001)", "family": "junctions of semiconductors and insulators", "design": {"substrate": "NaLuS2", "film": "ScAlN2", "fit": 1}, "method": "One abrupt interface between two stoichiometric slabs in vacuum, at 0 K, with the film strained to the substrate. Indices are on the axes of each space group's standard setting. Each crystal was relaxed beforehand in r²SCAN+rVV10 in VASP. The learned potential PET-MAD ranked its faces and endings, and with D3 chose the arrangement, and but for magnetic metals and some other magnets set the film's thinning and inner displacements and each slab's far face, which DFT holds as they are. r²SCAN+rVV10 in our DFT code (PAW, 480 eV, dipole correction) relaxed up to 6 Å on each side of the interface, and the same atoms of each slab alone, for up to three pairs of endings. The values are those of the pair with the highest work of separation less the cost of its two cuts, which is the potential's less what the bare slabs gain in DFT. Band edges are those of the unstrained bulk crystals in HSE06, plus any spin–orbit shift from r²SCAN in VASP, lined up by the atoms' potentials in each slab's middle, and followed to the interface along any field there.", "check_against_measurements": {"summary": "The valence offsets were compared with published measurements on 103 pairs, whatever face was measured, and the conduction offsets on 40, many of them derived from measured gaps. They were 0.91 and 0.93 eV off (root mean square). Half of the valence offsets were within 0.38 eV, but 19 missed by over 1 eV, and the worst by 3.9 eV. Sorted afterwards, those with a face that is said to be made neutral by a partly filled plane, or with a warning of a field, did no better than predicting no change, and those with a gap of over 6 eV were about 1.2 eV off. The work and the dipole are unchecked. About a fifth of the library was added after this comparison: most of its magnets, ordered alloys and semimetals, every crystal of over 24 atoms, and those with Pr, Nd or a noble gas.", "properties": {"valence offset": {"bar": "missed, with a mean error in a change of 0.92 eV, against a bar of 0.35 and 1.76 for predicting no change", "least_change_taken_as_resolved": "0.95 eV"}, "conduction offset": {"bar": "missed, with a mean error in a change of 0.70 eV, against a bar of 0.35 and 1.42 for predicting no change", "least_change_taken_as_resolved": "0.95 eV"}}}, "known_limit": "Where our DFT code holds a lanthanide's 4f shell in the core, it uses pslibrary's PAW files with an added f projector. That projector was set by agreement with VASP, so a repeat in VASP isn't wholly independent.", "warnings": ["The 4f electrons of Lu are held in the core, as for a trivalent atom, by pslibrary's PAW files with an added f projector that was set by agreement with VASP.", "ScAlN₂ is a small ordered cell, which stands for a crystal whose mixed atoms are usually disordered. Its gap and band edges may differ from a random one's by a few tenths of an eV.", "Nothing tests how far the two crystals would react in time, or whether this interface could be grown. Other faces, endings or oxygen contents can give very different values."], "caution": "Some of these results are doubtful; see the notes after them.", "substrate": {"formula": "NaLuS2", "space_group": "R-3m", "lattice_lengths_A": [3.865, 3.865, 19.616], "face": "(0001)", "cells_in_the_ending": 2, "outer_planes_before_relaxing": "Na, S₂ at 1.8 Å", "on_the_relaxed_bare_face": "each element's outermost atom lies at a depth of 0.0 Å for Na, 1.4 Å for S and 2.9 Å for Lu", "hse06_gap_eV": 3.25, "r2scan_rvv10_gap_without_spin_orbit_coupling_eV": 2.73, "spin_orbit_coupling_included": true, "bare_ionisation_energy_eV": 3.45, "bare_electron_affinity_eV": 0.2}, "film": {"formula": "ScAlN2", "space_group": "Pmc2_1", "lattice_lengths_A": [3.322, 5.916, 4.934], "face": "(110)", "cells_in_the_ending": 1, "outer_planes_before_relaxing": "ScAlN₂, ScAlN₂ at 1.0 Å, ScAlN₂ at 3.0 Å", "on_the_relaxed_bare_face": "each element's outermost atom lies at a depth of 0.0 Å for Sc, 0.1 Å for N and 0.5 Å for Al", "note": "The lattice lengths are the unstrained crystal's, and the bare levels the strained film's.", "hse06_gap_eV": 4.21, "r2scan_rvv10_gap_without_spin_orbit_coupling_eV": 3.37, "spin_orbit_coupling_included": false, "bare_ionisation_energy_eV": 5.09, "bare_electron_affinity_eV": 0.88}, "fit": "3 cells of ScAlN₂(110) on 8 of NaLuS₂(0001), with [1-10] along [1-100], in 103.5 Å² and 264 atoms; the film is strained by +4.4% and −1.3% in the plane and −1.2% along its normal", "values": {"valence_offset_eV": -0.48, "conduction_offset_eV": 0.49, "work_of_separation_J_per_m2": 0.86, "shortest_distance_across_A": 2.25, "interface_dipole_eV": 1.16, "alignment": "straddling (type I), with the lower conduction edge in NaLuS₂ and the higher valence edge in NaLuS₂"}, "standard_errors": {}, "definitions": {"valence_offset_eV": "The film's valence edge less the substrate's.", "conduction_offset_eV": "The film's conduction edge less the substrate's.", "work_of_separation_J_per_m2": "The energy to part the interface into two relaxed slabs, with the film still strained.", "shortest_distance_across_A": "The shortest distance between an atom of the substrate and one of the film.", "interface_dipole_eV": "How far joining raises the film's levels against the substrate's, from where a common vacuum level puts them."}, "search": ["the learned potential PET-MAD, with D3's dispersion, relaxed 32 placings, and has a work of separation of 0.94 J/m² for this one", "NaLuS₂(0001) is made neutral by a partly filled outer plane, and ends, before relaxing and in 2 cells of its face, in Na, S₂ at 1.8 Å", "ScAlN₂ ends, before relaxing and in one cell of its face, in ScAlN₂, ScAlN₂ at 1.0 Å, ScAlN₂ at 3.0 Å", "ScAlN₂'s indices are on its ordered cell's axes, and its (110) is the (10-10) face of its parent wurtzite"], "other_endings": [], "bonding": "shortest distance across 2.25 Å (N–Na, the film's atom first); contacts within 1.17 times their covalent radii and 0.7 Å of both atoms' shortest: N–Na 5.8 per nm² at 2.25–2.68 Å, Al–Na 4.8 per nm² at 2.73–2.84 Å, Sc–S 1.9 per nm² at 2.82–2.98 Å, Sc–Na 1.0 per nm² at 2.94 Å", "structure": {"cell_A": [[-5.797, -3.347, 0.0], [7.73, -13.388, 0.0], [0.0, 0.0, 51.84]], "symbols": "Na S S Lu Lu S S Na Na S S Lu Lu S S Na Na S S Lu Lu S S Na Na S S Lu Lu S S Na Na S S Lu Lu S S Na Na S S Lu Lu S S Na Na S S Lu Lu S S Na Na S S Lu Lu S S Na Na S S Lu Lu S S Na Na S S Lu Lu S S Na Na S S Lu Lu S S Na Na S S Lu Lu S S Na N Sc Al N N Al Sc N N Sc Al N N Al Sc N N Sc Al N N Al Sc N N Sc Al N N Al Sc N N Sc Al N N Al Sc N N Sc Al N N Al Sc N N Sc Al N N Al Sc N N Sc Al N N Al Sc N N Sc Al N N Al Sc N N Sc Al N N Al Sc N N Sc Al N N Al Sc N N Sc Al N N Al Sc N N Sc Al N N Al Sc N N Sc Al N N Al Sc N N Sc Al N N Al Sc N N Sc Al N N Al Sc N N Sc Al N N Al Sc N N Sc Al N N Al Sc N N Sc Al N N Al Sc N N Sc Al N N Al Sc N N Sc Al N N Al Sc N", "substrate_atoms": 96, "positions_from_the_learned_potential_A": [[1.91, -10.06, 6.57], [-0.01, -11.16, 7.98], [1.94, -7.81, 7.94], [3.88, -8.92, 9.44], [-0.02, -8.94, 9.47], [1.94, -10.03, 10.93], [3.85, -6.7, 10.94], [1.93, -7.81, 12.72], [-0.0, -11.16, 12.72], [-0.0, -8.93, 14.51], [3.86, -8.93, 14.51], [-1.93, -10.04, 15.98], [1.93, -10.04, 15.98], [1.93, -7.81, 17.46], [-0.0, -11.16, 17.46], [3.86, -8.93, 19.25], [-0.0, -8.93, 19.25], [1.98, -10.06, 20.99], [-1.92, -10.04, 20.92], [-0.0, -11.15, 22.44], [1.97, -7.8, 22.4], [3.92, -8.87, 23.98], [0.0, -8.94, 23.79], [1.89, -9.01, 25.57], [-0.03, -6.71, 6.57], [-1.94, -7.81, 7.98], [0.0, -4.46, 7.94], [1.95, -5.57, 9.44], [-1.96, -5.59, 9.47], [0.01, -6.69, 10.93], [1.92, -3.35, 10.94], [0.0, -4.46, 12.72], [-1.93, -7.81, 12.72], [-1.93, -5.58, 14.51], [1.93, -5.58, 14.51], [-3.86, -6.69, 15.98], [0.0, -6.69, 15.98], [0.0, -4.46, 17.46], [-1.93, -7.81, 17.46], [1.93, -5.58, 19.25], [-1.93, -5.58, 19.25], [-0.0, -6.66, 20.98], [1.91, -3.31, 21.02], [-1.94, -7.84, 22.43], [0.02, -4.46, 22.52], [1.98, -5.57, 23.93], [-1.93, -5.74, 24.06], [0.18, -6.88, 25.3], [-1.96, -3.36, 6.57], [-3.87, -4.46, 7.98], [5.8, -14.5, 7.94], [0.01, -2.22, 9.44], [3.84, -15.63, 9.47], [-1.92, -3.34, 10.93], [7.72, -13.4, 10.94], [-1.93, -1.12, 12.72], [-3.86, -4.46, 12.72], [-3.86, -2.23, 14.51], [0.0, -2.23, 14.51], [-5.8, -3.35, 15.98], [-1.93, -3.35, 15.98], [-1.93, -1.12, 17.46], [-3.86, -4.46, 17.46], [0.0, -2.23, 19.25], [-3.86, -2.23, 19.25], [-1.98, -3.35, 21.11], [1.94, -16.71, 21.11], [-3.91, -4.5, 22.6], [5.82, -14.48, 22.6], [0.0, -2.25, 23.99], [3.79, -15.62, 24.22], [-1.86, -3.54, 25.4], [3.84, -13.4, 6.57], [1.92, -14.51, 7.98], [3.87, -11.15, 7.94], [5.81, -12.27, 9.44], [1.91, -12.28, 9.47], [3.88, -13.38, 10.93], [5.78, -10.05, 10.94], [3.86, -11.16, 12.72], [1.93, -14.5, 12.72], [1.93, -12.27, 14.51], [5.8, -12.27, 14.51], [-0.0, -13.39, 15.98], [3.86, -13.39, 15.98], [3.86, -11.16, 17.46], [1.93, -14.5, 17.46], [5.8, -12.27, 19.25], [1.93, -12.27, 19.25], [3.83, -13.4, 21.14], [5.8, -10.08, 21.04], [1.88, -14.48, 22.62], [3.87, -11.13, 22.59], [5.8, -12.27, 24.04], [1.81, -12.12, 24.09], [3.77, -13.14, 25.52], [-1.32, -6.08, 45.06], [-2.25, -4.36, 45.27], [0.75, -2.76, 44.79], [1.71, -4.21, 45.14], [-4.1, -4.6, 44.37], [-5.01, -2.91, 44.31], [0.54, -5.64, 44.3], [-0.97, -3.07, 44.2], [-2.67, -7.01, 42.37], [-3.67, -5.12, 42.36], [-0.71, -3.5, 42.3], [0.33, -5.06, 42.29], [0.29, -2.11, 41.51], [-0.59, -0.42, 41.43], [-0.86, -6.47, 41.39], [-2.33, -3.87, 41.34], [1.74, -4.49, 39.56], [0.69, -2.61, 39.54], [-2.11, -4.3, 39.48], [-1.09, -5.89, 39.41], [-1.13, -2.93, 38.64], [-1.99, -1.25, 38.57], [-2.28, -7.3, 38.51], [-3.74, -4.7, 38.49], [0.35, -5.3, 36.69], [-0.7, -3.41, 36.68], [-3.5, -5.11, 36.61], [-2.48, -6.7, 36.55], [-2.52, -3.73, 35.78], [-3.38, -2.05, 35.71], [2.13, -4.76, 35.65], [0.66, -2.16, 35.63], [-1.04, -6.1, 33.83], [-2.09, -4.21, 33.81], [0.9, -2.56, 33.75], [1.93, -4.15, 33.69], [-3.91, -4.53, 32.91], [-4.77, -2.85, 32.85], [0.74, -5.56, 32.79], [-0.73, -2.96, 32.77], [-2.46, -6.93, 30.99], [-3.52, -5.05, 30.97], [-0.5, -3.37, 30.91], [0.51, -4.99, 30.8], [0.46, -2.0, 30.07], [-0.36, -0.32, 30.04], [-0.73, -6.42, 29.96], [-2.15, -3.76, 30.02], [1.96, -4.27, 28.17], [0.87, -2.4, 28.06], [-1.93, -4.13, 28.15], [-0.93, -5.73, 27.96], [-0.97, -2.79, 27.31], [-1.72, -1.21, 27.6], [-2.2, -7.1, 26.97], [-3.55, -4.43, 27.25], [1.25, -10.54, 45.06], [0.32, -8.82, 45.27], [3.33, -7.23, 44.79], [4.29, -8.68, 45.14], [-1.53, -9.07, 44.37], [-2.43, -7.38, 44.31], [3.12, -10.1, 44.3], [1.61, -7.53, 44.2], [-0.09, -11.48, 42.37], [-1.09, -9.58, 42.36], [1.86, -7.96, 42.3], [2.91, -9.52, 42.29], [2.86, -6.58, 41.51], [1.99, -4.89, 41.43], [1.71, -10.93, 41.39], [0.25, -8.33, 41.34], [4.31, -8.96, 39.56], [3.26, -7.07, 39.54], [0.46, -8.77, 39.48], [1.49, -10.36, 39.41], [1.45, -7.39, 38.64], [0.59, -5.71, 38.57], [0.3, -11.76, 38.51], [-1.17, -9.16, 38.49], [2.92, -9.76, 36.69], [1.88, -7.87, 36.68], [-0.93, -9.57, 36.61], [0.1, -11.16, 36.55], [0.06, -8.2, 35.78], [-0.8, -6.51, 35.71], [4.7, -9.22, 35.65], [3.24, -6.62, 35.63], [1.53, -10.56, 33.83], [0.49, -8.68, 33.81], [3.48, -7.02, 33.75], [4.51, -8.62, 33.69], [-1.33, -9.0, 32.91], [-2.19, -7.32, 32.85], [3.31, -10.02, 32.79], [1.85, -7.42, 32.77], [0.11, -11.37, 30.97], [-0.95, -9.5, 30.95], [2.08, -7.83, 30.88], [3.09, -9.44, 30.77], [3.04, -6.47, 29.98], [2.22, -4.78, 30.03], [1.81, -10.81, 29.9], [0.45, -8.24, 29.95], [4.62, -8.78, 28.06], [3.52, -6.89, 27.96], [0.6, -8.55, 28.05], [1.65, -10.18, 27.78], [1.61, -7.2, 27.18], [0.87, -5.63, 27.66], [0.61, -11.82, 26.81], [-1.08, -8.71, 27.24], [3.83, -15.0, 45.06], [2.9, -13.29, 45.27], [5.91, -11.69, 44.79], [6.87, -13.14, 45.14], [1.05, -13.53, 44.37], [0.14, -11.84, 44.31], [-2.03, -1.17, 44.3], [4.18, -12.0, 44.2], [2.49, -15.94, 42.37], [1.48, -14.04, 42.36], [4.44, -12.42, 42.3], [5.48, -13.98, 42.29], [5.44, -11.04, 41.51], [4.57, -9.35, 41.43], [-3.44, -2.01, 41.39], [2.82, -12.79, 41.34], [6.89, -13.42, 39.56], [5.84, -11.53, 39.54], [3.04, -13.23, 39.48], [4.07, -14.82, 39.41], [4.02, -11.86, 38.64], [3.16, -10.17, 38.57], [-4.86, -2.84, 38.51], [1.41, -13.63, 38.49], [5.5, -14.22, 36.69], [4.45, -12.34, 36.68], [1.65, -14.03, 36.61], [2.68, -15.62, 36.55], [2.63, -12.66, 35.78], [1.78, -10.98, 35.71], [-0.45, -0.29, 35.65], [5.82, -11.08, 35.63], [4.11, -15.02, 33.83], [3.06, -13.14, 33.81], [6.06, -11.49, 33.75], [7.09, -13.08, 33.69], [1.24, -13.46, 32.91], [0.39, -11.78, 32.85], [-1.84, -1.1, 32.79], [4.43, -11.88, 32.77], [2.68, -15.82, 30.99], [1.63, -13.93, 30.96], [4.64, -12.27, 30.91], [5.65, -13.89, 30.8], [5.62, -10.93, 30.03], [4.8, -9.23, 29.99], [-3.3, -1.95, 29.97], [2.99, -12.62, 30.01], [7.19, -13.3, 28.12], [6.08, -11.44, 28.05], [3.22, -13.06, 28.18], [4.22, -14.68, 27.95], [4.22, -11.76, 27.3], [3.49, -10.17, 27.58], [-4.61, -2.78, 26.92], [1.62, -13.41, 27.31]], "relaxed_positions_A": [[1.91, -10.06, 6.57], [-0.01, -11.16, 7.98], [1.94, -7.81, 7.94], [3.88, -8.92, 9.44], [-0.02, -8.94, 9.47], [1.94, -10.03, 10.93], [3.85, -6.7, 10.94], [1.93, -7.81, 12.72], [0.0, -11.16, 12.72], [0.0, -8.93, 14.51], [3.86, -8.93, 14.51], [-1.93, -10.04, 15.98], [1.93, -10.04, 15.98], [1.93, -7.81, 17.46], [0.0, -11.16, 17.46], [3.86, -8.93, 19.25], [0.0, -8.93, 19.25], [1.99, -10.07, 21.0], [-1.92, -10.05, 20.93], [-0.0, -11.16, 22.44], [1.97, -7.8, 22.39], [3.92, -8.86, 23.97], [0.0, -8.94, 23.77], [1.89, -8.99, 25.56], [-0.03, -6.71, 6.57], [-1.94, -7.81, 7.98], [0.0, -4.46, 7.94], [1.95, -5.57, 9.44], [-1.96, -5.59, 9.47], [0.01, -6.69, 10.93], [1.92, -3.35, 10.94], [0.0, -4.46, 12.72], [-1.93, -7.81, 12.72], [-1.93, -5.58, 14.51], [1.93, -5.58, 14.51], [-3.86, -6.69, 15.98], [0.0, -6.69, 15.98], [0.0, -4.46, 17.46], [-1.93, -7.81, 17.46], [1.93, -5.58, 19.25], [-1.93, -5.58, 19.25], [-0.0, -6.66, 20.98], [1.92, -3.31, 21.03], [-1.94, -7.84, 22.42], [0.03, -4.46, 22.52], [1.98, -5.58, 23.91], [-1.93, -5.75, 24.06], [0.18, -6.87, 25.28], [-1.96, -3.36, 6.57], [-3.87, -4.46, 7.98], [5.8, -14.5, 7.94], [0.01, -2.22, 9.44], [3.84, -15.63, 9.47], [-1.92, -3.34, 10.93], [7.72, -13.4, 10.94], [-1.93, -1.12, 12.72], [-3.86, -4.46, 12.72], [-3.86, -2.23, 14.51], [0.0, -2.23, 14.51], [-5.8, -3.35, 15.98], [-1.93, -3.35, 15.98], [-1.93, -1.12, 17.46], [-3.86, -4.46, 17.46], [0.0, -2.23, 19.25], [-3.86, -2.23, 19.25], [-1.99, -3.35, 21.14], [1.94, -16.71, 21.14], [-3.91, -4.5, 22.6], [5.82, -14.48, 22.61], [0.01, -2.26, 23.98], [3.8, -15.62, 24.23], [-1.85, -3.54, 25.41], [3.84, -13.4, 6.57], [1.92, -14.51, 7.98], [3.87, -11.15, 7.94], [5.81, -12.27, 9.44], [1.91, -12.28, 9.47], [3.88, -13.38, 10.93], [5.78, -10.05, 10.94], [3.86, -11.16, 12.72], [1.93, -14.5, 12.72], [1.93, -12.27, 14.51], [5.8, -12.27, 14.51], [0.0, -13.39, 15.98], [3.86, -13.39, 15.98], [3.86, -11.16, 17.46], [1.93, -14.5, 17.46], [5.8, -12.27, 19.25], [1.93, -12.27, 19.25], [3.83, -13.41, 21.17], [5.81, -10.08, 21.06], [1.88, -14.48, 22.64], [3.87, -11.13, 22.6], [5.8, -12.27, 24.05], [1.81, -12.12, 24.09], [3.76, -13.13, 25.52], [-1.32, -6.09, 45.07], [-2.25, -4.37, 45.28], [0.75, -2.77, 44.8], [1.71, -4.22, 45.15], [-4.1, -4.61, 44.38], [-5.01, -2.92, 44.32], [0.54, -5.65, 44.31], [-0.97, -3.08, 44.22], [-2.67, -7.02, 42.38], [-3.67, -5.13, 42.37], [-0.71, -3.51, 42.31], [0.33, -5.07, 42.3], [0.29, -2.12, 41.52], [-0.59, -0.43, 41.44], [-0.86, -6.48, 41.4], [-2.33, -3.88, 41.35], [1.74, -4.5, 39.57], [0.69, -2.62, 39.55], [-2.11, -4.31, 39.49], [-1.08, -5.9, 39.42], [-1.13, -2.94, 38.65], [-1.99, -1.26, 38.58], [-2.28, -7.31, 38.52], [-3.74, -4.71, 38.5], [0.35, -5.31, 36.7], [-0.7, -3.42, 36.69], [-3.5, -5.12, 36.62], [-2.47, -6.71, 36.56], [-2.52, -3.74, 35.79], [-3.38, -2.06, 35.72], [2.13, -4.77, 35.66], [0.66, -2.17, 35.64], [-1.04, -6.11, 33.84], [-2.09, -4.22, 33.83], [0.9, -2.57, 33.76], [1.93, -4.16, 33.7], [-3.91, -4.55, 32.92], [-4.77, -2.86, 32.86], [0.74, -5.57, 32.8], [-0.73, -2.97, 32.78], [-2.45, -6.93, 31.0], [-3.52, -5.05, 30.97], [-0.5, -3.39, 30.92], [0.51, -5.01, 30.82], [0.47, -2.01, 30.09], [-0.36, -0.32, 30.04], [-0.73, -6.43, 29.95], [-2.15, -3.76, 30.04], [1.95, -4.26, 28.19], [0.86, -2.39, 28.07], [-1.94, -4.13, 28.16], [-0.93, -5.73, 27.96], [-0.98, -2.77, 27.34], [-1.73, -1.19, 27.58], [-2.21, -7.11, 26.96], [-3.56, -4.4, 27.28], [1.26, -10.55, 45.07], [0.32, -8.84, 45.28], [3.33, -7.24, 44.8], [4.29, -8.69, 45.15], [-1.53, -9.08, 44.38], [-2.43, -7.39, 44.32], [3.12, -10.11, 44.31], [1.61, -7.54, 44.22], [-0.09, -11.49, 42.38], [-1.09, -9.59, 42.37], [1.86, -7.97, 42.31], [2.91, -9.53, 42.3], [2.86, -6.59, 41.52], [1.99, -4.9, 41.44], [1.71, -10.94, 41.4], [0.25, -8.34, 41.35], [4.31, -8.97, 39.57], [3.27, -7.08, 39.55], [0.46, -8.78, 39.49], [1.49, -10.37, 39.42], [1.45, -7.4, 38.65], [0.59, -5.72, 38.58], [0.3, -11.77, 38.52], [-1.17, -9.17, 38.5], [2.92, -9.77, 36.7], [1.88, -7.88, 36.69], [-0.93, -9.58, 36.62], [0.1, -11.17, 36.56], [0.06, -8.21, 35.79], [-0.8, -6.52, 35.72], [4.7, -9.23, 35.66], [3.24, -6.63, 35.64], [1.53, -10.57, 33.84], [0.49, -8.69, 33.83], [3.48, -7.03, 33.76], [4.51, -8.63, 33.7], [-1.33, -9.01, 32.92], [-2.19, -7.33, 32.86], [3.31, -10.03, 32.8], [1.85, -7.43, 32.78], [0.12, -11.37, 30.98], [-0.95, -9.5, 30.95], [2.08, -7.84, 30.89], [3.09, -9.46, 30.79], [3.05, -6.49, 30.0], [2.22, -4.79, 30.04], [1.82, -10.82, 29.89], [0.45, -8.24, 29.97], [4.61, -8.78, 28.07], [3.51, -6.89, 27.97], [0.6, -8.55, 28.06], [1.65, -10.18, 27.79], [1.6, -7.19, 27.2], [0.86, -5.62, 27.65], [0.6, -11.82, 26.8], [-1.09, -8.7, 27.28], [3.83, -15.01, 45.07], [2.9, -13.3, 45.28], [5.91, -11.7, 44.8], [6.87, -13.15, 45.15], [1.05, -13.54, 44.38], [0.14, -11.85, 44.32], [-2.03, -1.18, 44.31], [4.18, -12.01, 44.22], [2.49, -15.95, 42.38], [1.48, -14.05, 42.37], [4.44, -12.43, 42.31], [5.48, -13.99, 42.3], [5.44, -11.05, 41.52], [4.57, -9.36, 41.44], [-3.44, -2.02, 41.4], [2.82, -12.8, 41.35], [6.89, -13.43, 39.57], [5.84, -11.55, 39.55], [3.04, -13.24, 39.49], [4.07, -14.83, 39.42], [4.02, -11.87, 38.65], [3.17, -10.18, 38.58], [-4.86, -2.85, 38.52], [1.41, -13.64, 38.5], [5.5, -14.23, 36.7], [4.45, -12.35, 36.69], [1.65, -14.04, 36.62], [2.68, -15.63, 36.56], [2.63, -12.67, 35.79], [1.78, -10.99, 35.72], [-0.45, -0.3, 35.66], [5.82, -11.09, 35.64], [4.11, -15.03, 33.84], [3.06, -13.15, 33.83], [6.06, -11.5, 33.76], [7.09, -13.09, 33.7], [1.24, -13.47, 32.92], [0.39, -11.79, 32.86], [-1.84, -1.11, 32.8], [4.43, -11.89, 32.78], [2.69, -15.83, 31.0], [1.64, -13.94, 30.96], [4.65, -12.28, 30.92], [5.66, -13.91, 30.82], [5.63, -10.94, 30.05], [4.8, -9.24, 29.99], [-3.29, -1.96, 29.96], [2.99, -12.62, 30.03], [7.18, -13.28, 28.13], [6.08, -11.43, 28.06], [3.22, -13.06, 28.19], [4.21, -14.68, 27.95], [4.21, -11.76, 27.33], [3.49, -10.16, 27.57], [-4.62, -2.77, 26.91], [1.61, -13.38, 27.34]], "largest_force_eV_per_A": 0.041}, "notes_on_the_results": {"warnings": ["NaLuS₂'s bare levels, and so the dipole, are those of its partly filled plane, and may be far from a real surface's. So may the line-up, where the crystals hardly bond."]}, "run_times": ["structure search with the learned potential PET-MAD and D3 (264 atoms): 360 s on 16 vCPUs (AMD EPYC).", "r²SCAN+rVV10 potentials and edges of a bulk crystal in our DFT code (4 atoms): 4 s on 16 vCPUs (AMD EPYC).", "HSE06 band edges of a bulk crystal in our DFT code (4 atoms): 17 s on 16 vCPUs (AMD EPYC).", "r²SCAN+rVV10 potentials and edges of a bulk crystal in our DFT code (8 atoms): 4 s on 16 vCPUs (AMD EPYC).", "HSE06 band edges of a bulk crystal in our DFT code (8 atoms): 5 s on 16 vCPUs (AMD EPYC).", "r²SCAN+rVV10 relaxation of a slab in our DFT code (264 atoms): 3,482 s on 60 vCPUs (Intel Xeon).", "r²SCAN+rVV10 single point of a slab in our DFT code (264 atoms): 708 s on 60 vCPUs (Intel Xeon).", "r²SCAN+rVV10 relaxation of a slab in our DFT code (96 atoms): 237 s on 16 vCPUs (AMD EPYC).", "r²SCAN+rVV10 single point of a slab in our DFT code (96 atoms): 126 s on 16 vCPUs (AMD EPYC).", "r²SCAN+rVV10 relaxation of a slab in our DFT code (168 atoms): 144 s on 16 vCPUs (AMD EPYC).", "r²SCAN+rVV10 single point of a slab in our DFT code (168 atoms): 114 s on 16 vCPUs (Intel Xeon)."]}